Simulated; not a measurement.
{"property": "ideal compressive strength", "host": "NbAl3", "host_structure": "D0₂₂", "load": "compression along [0 0 1]", "series": ["Ideal strengths of D0₂₂ NbAl3", "The ideal strength of D0₂₂ crystals in compression along [0 0 1]"], "definition": "The crystal is shortened along [0 0 1], which is z, with its atoms and the other five stresses relaxed. The stress and strain along z count as positive in compression. The x axis is along [1 0 0]. The ideal strength is the first peak of the true stress against the engineering strain, along a path that keeps the cell's periodicity and the symmetry that the load leaves. It is an upper bound for a crystal with no defects, and real ones usually fail far below it.", "method": "r²SCAN, PBEsol and RPBE each relaxed the crystal and followed its own path, in VASP 6.6.1 (a patched build), in a cell of 4 atoms with 3,087 k-points and Methfessel–Paxton smearing of 0.2 eV. All values are from plane waves to 600 eV and the PAW datasets Nb_sv_GW and Al. Stresses were corrected for the basis's Pulay stress. An optimiser of ours relaxed whatever the load's symmetry leaves free, until what was left should change the stress by about 1% or 0.02 GPa, though a point, even the peak, can be some 6% high where the crystal is about to give way. The highest point was then nudged, within that symmetry, and relaxed again more tightly. A fall of under 2% or 0.12 GPa isn't counted as a peak. The peak is the highest calculated point, so its strain can be off by half a step, and its stress can be about 2% low. The runs had no spin, and at the highest stress a start from parallel moments found no lower state. r²SCAN's path was tested near its highest stress, and further back if it was unstable there. The test took the phonons by finite displacements (Phonopy), at the 8 wavevectors of a supercell of 32 atoms with 128 k-points, and long waves in every direction from the elastic constants under that stress. It misses instabilities at other wavevectors, and any that has healed by that strain. Wavevectors are in the conventional cell's reciprocal vectors. There is no spin–orbit coupling, zero-point motion or temperature.", "known_errors": "Values of this sort haven't been checked against measurements. In a sample of cases, a finer k-mesh with less smearing moved most peaks by under 1%, but several metals' by up to 7%. Where a curve pauses, the mesh can also decide whether that pause counts as the first peak, and so change the value severalfold. Single points in a second code, our DFT code, on the same structures gave most peak stresses within 2%, and all over 1 GPa within 6%. A metal's first slope is less certain than its peak. ", "peak_stress_GPa": {"r2SCAN": 35.8, "PBEsol": 34.1, "RPBE": 32.6}, "agreement": "The methods span 3.2 GPa, or 9% of their mean size.", "strain_at_the_peak_percent": {"r2SCAN": 14.0, "PBEsol": 14.0, "RPBE": 14.0}, "how_the_path_ends": {"r2SCAN, PBEsol and RPBE": "The stress passes through a smooth peak."}, "earlier_instability": "In r²SCAN no tested phonon or long wave is clearly unstable at a strain of 14.0%, where the stress is 100% of its highest.", "peak_stress_over_modulus_under_this_load_r2SCAN": 0.128, "unstrained_crystal": {"space_group": "I4/mmm (139)", "conventional_cell_to_which_the_indices_refer": {"r2SCAN": {"a_ang": 3.832, "c_ang": 8.572}, "PBEsol": {"a_ang": 3.825, "c_ang": 8.571}, "RPBE": {"a_ang": 3.874, "c_ang": 8.68}}, "modulus_under_this_load_from_the_elastic_constants_r2SCAN_GPa": 279, "the_same_from_a_parabola_through_the_path's_first_three_points_r2SCAN_GPa": 280, "structure_r2SCAN": {"cell_ang": [[-1.916, 1.916, 4.286], [1.916, -1.916, 4.286], [1.916, 1.916, -4.286]], "atoms_ang": ["Nb 0.000 0.000 0.000", "Al 0.000 0.000 4.286", "Al 0.000 1.916 2.143", "Al 1.916 0.000 2.143"]}}, "path_r2SCAN": {"columns": ["strain_percent", "stress_GPa", "energy_meV_per_atom", "volume_change_percent", "strain_along_x_percent", "strain_along_y_percent", "the_Nb–Al_bond_that_stretches_most_ang"], "rows": ["0.0 | -0.01 | 0.0 | 0.0 | 0.0 | 0.0 | 2.71", "0.8 | 2.26 | 0.9 | -0.6 | 0.1 | 0.1 | 2.713", "2.0 | 5.75 | 5.6 | -1.4 | 0.3 | 0.3 | 2.718", "4.0 | 11.8 | 23.0 | -2.7 | 0.7 | 0.7 | 2.728", "6.0 | 18.1 | 52.9 | -3.9 | 1.1 | 1.1 | 2.739", "8.0 | 24.2 | 95.6 | -5.0 | 1.6 | 1.6 | 2.754", "10.0 | 29.9 | 150.9 | -5.9 | 2.3 | 2.3 | 2.771", "12.0 | 33.9 | 217.3 | -6.4 | 3.2 | 3.2 | 2.795", "14.0 | 35.8 | 291.3 | -6.5 | 4.3 | 4.3 | 2.826", "16.0 | 34.9 | 367.8 | -6.3 | 5.6 | 5.6 | 2.862"]}, "tests_of_stability_r2SCAN": {"columns": ["strain_percent", "lowest_phonon", "stiffness_of_the_softest_long_wave_GPa"], "rows": ["14.0 | 2.23 THz at q = (0.5, 0.5, 0) | 28.4"]}, "path_PBEsol_strain_percent_and_stress_GPa": "0.0 0.0; 0.8 2.18; 2.0 5.57; 4.0 11.4; 6.0 17.5; 8.0 23.6; 10.0 29.2; 12.0 33.1; 14.0 34.1; 15.0 33.7; 16.0 32.8", "path_RPBE_strain_percent_and_stress_GPa": "0.0 0.0; 0.8 2.02; 2.0 5.16; 4.0 10.6; 6.0 16.3; 8.0 21.9; 10.0 27.2; 12.0 31.4; 14.0 32.6; 15.0 32.2; 16.0 31.3", "at_the_highest_stress_r2SCAN": {"space_group": "I4/mmm (139)", "stresses_xx_yy_zz_yz_xz_xy_GPa_tension_positive": [-0.01, -0.01, -35.8, 0.0, 0.0, 0.0], "bonds_in_the_cell_with_their_lengths_unstrained_and_here_ang": ["4 Nb–Al: 2.71 to 2.83", "4 Al–Al: 2.71 to 2.83", "8 Nb–Al: 2.87 to 2.72", "8 Al–Al: 2.87 to 2.72"], "structure": {"cell_ang": [[-1.998, 1.998, 3.686], [1.998, -1.998, 3.686], [1.998, 1.998, -3.686]], "atoms_ang": ["Nb 0.000 0.000 0.000", "Al 0.000 0.000 3.686", "Al 0.000 1.998 1.843", "Al 1.998 0.000 1.843"]}}, "run_times": ["r²SCAN relaxation of the crystal, in VASP (4 atoms): 722 s on 16 vCPUs (Intel Xeon).", "r²SCAN relaxations along the path, in VASP (4 atoms): 1,091 s on 16 vCPUs (Intel Xeon).", "r²SCAN single point at the peak, and a trial of moments, in VASP (4 atoms): 206 s on 16 vCPUs (Intel Xeon).", "r²SCAN phonons and stiffness of the unstrained crystal, in VASP (32 atoms): 5,126 s on 32 vCPUs (AMD EPYC).", "r²SCAN phonons and stiffness of the strained crystal, in VASP (32 atoms): 1,713 s on 32 vCPUs (AMD EPYC).", "PBEsol relaxation of the crystal, in VASP (4 atoms): 96 s on 16 vCPUs (AMD EPYC).", "PBEsol relaxations along the path, in VASP (4 atoms): 428 s on 16 vCPUs (AMD EPYC).", "RPBE relaxation of the crystal, in VASP (4 atoms): 73 s on 16 vCPUs (AMD EPYC).", "RPBE relaxations along the path, in VASP (4 atoms): 338 s on 16 vCPUs (Intel Xeon)."]}